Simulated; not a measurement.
{"material": "amorphous As₄₈Si₁₀Te₄₂", "family": "chalcogenide glasses", "design": {"Ge": 0, "As": 48, "Sb": 0, "Si": 10, "Ga": 0, "chalcogens": {"Te": 100}}, "nominal_atomic_percent": {"As": 48, "Si": 10, "Te": 42.0}, "method": "One small cell of this glass, which a learned potential quenched from the melt. r²SCAN-D3 in the DFT code relaxed the atoms without spin, in a cell whose volume the potential had set, and HSE06 was run on the result. A gap lies between a cell's highest filled and lowest empty levels at Γ. The gap without tail states leaves about four orbitals per hundred atoms out of each band. The formation energy is from the elements' crystals, with no correction. The quench is many orders of magnitude faster than any real melt's, and the glass has no hydrogen or pores, so a deposited film may be denser or lighter. This composition may crystallise or unmix when it is really melted. In tests r²SCAN-D3 lowered the potential's resting cells by 20 to 75 meV/atom, so the potential's structures are approximate.", "check_against_measurements": "None of these values has been checked against measurements.", "atoms_in_the_cell": {"As": 38, "Si": 8, "Te": 33}, "shows_crystalline_order": false, "formation_energy_ev_per_atom": 0.084, "r2scan_gap_ev": 0.77, "r2scan_gap_without_tail_states_ev": 1.118, "hse06_gap_ev": 1.094, "hse06_gap_without_tail_states_ev": 1.475, "relaxation": {"converged": true, "steps": 15, "energy_change_ev": -1.785, "largest_force_left_ev_per_angstrom": 0.04}, "structure_from_the_learned_potential": {"cubic_cell_side_angstrom": 13.509, "positions_angstrom": {"As": [[13.054, 0.032, 5.613], [7.224, 3.928, 3.932], [7.726, 8.976, 7.647], [2.572, 12.605, 0.172], [12.54, 11.283, 7.879], [12.036, 6.21, 4.962], [12.982, 2.63, 1.001], [3.871, 1.116, 0.769], [0.05, 2.35, 4.74], [10.587, 9.565, 5.443], [4.711, 12.832, 7.318], [3.151, 11.553, 3.517], [12.244, 8.861, 8.263], [10.225, 12.19, 7.742], [11.453, 0.931, 2.085], [9.854, 6.443, 10.086], [6.132, 12.026, 1.604], [9.004, 7.657, 5.964], [0.357, 5.708, 12.577], [12.563, 7.794, 12.172], [7.968, 8.116, 10.034], [5.517, 8.072, 6.983], [10.99, 10.676, 11.228], [4.985, 13.219, 3.503], [3.965, 10.838, 1.279], [7.748, 4.614, 1.57], [5.99, 0.246, 13.289], [5.456, 7.27, 0.634], [12.668, 12.204, 10.16], [9.724, 1.919, 5.507], [0.717, 8.325, 6.765], [11.772, 8.334, 3.668], [11.067, 0.556, 9.134], [6.27, 6.284, 10.357], [7.913, 1.505, 3.833], [1.637, 6.831, 9.475], [1.332, 1.95, 2.54], [2.905, 0.754, 6.304]], "Si": [[4.453, 2.63, 6.349], [7.55, 7.011, 1.793], [10.663, 13.233, 5.614], [5.753, 5.964, 8.055], [11.352, 2.515, 3.881], [0.177, 8.611, 10.19], [8.082, 4.865, 9.765], [12.887, 1.187, 7.712]], "Te": [[6.423, 1.395, 7.318], [8.08, 2.613, 10.874], [1.003, 12.815, 2.426], [8.974, 1.451, 1.41], [1.643, 6.365, 2.007], [12.565, 3.65, 7.274], [13.311, 4.976, 10.015], [4.628, 3.527, 3.978], [4.083, 7.514, 2.875], [9.279, 8.267, 0.51], [10.631, 2.969, 11.827], [0.367, 1.464, 12.296], [10.777, 4.859, 3.055], [7.115, 7.98, 4.092], [7.219, 11.932, 9.844], [1.483, 10.678, 10.775], [4.169, 9.101, 9.007], [4.876, 12.33, 11.365], [11.843, 11.31, 0.133], [9.754, 11.561, 3.924], [9.099, 12.422, 11.802], [2.401, 10.313, 7.221], [0.375, 9.638, 4.464], [7.797, 4.669, 7.244], [9.835, 5.73, 12.675], [5.422, 4.657, 0.327], [1.748, 0.992, 8.679], [0.202, 9.305, 0.502], [2.901, 2.598, 12.324], [3.652, 4.558, 7.812], [1.043, 5.453, 4.528], [2.686, 6.641, 11.869], [5.923, 11.567, 5.355]]}}, "structure_relaxed_by_dft": {"cubic_cell_side_angstrom": 13.509, "positions_angstrom": {"As": [[13.077, 0.029, 5.578], [7.268, 4.045, 3.864], [7.676, 8.873, 7.388], [2.787, 12.363, 0.378], [12.599, 11.233, 8.023], [12.028, 6.244, 5.0], [13.14, 2.53, 0.971], [3.975, 0.979, 0.759], [0.127, 2.333, 4.764], [10.609, 9.52, 5.397], [4.808, 12.96, 7.403], [3.439, 11.72, 3.842], [12.295, 8.779, 8.292], [10.306, 12.113, 7.613], [11.527, 1.004, 2.066], [9.848, 6.256, 9.846], [6.37, 12.138, 1.751], [8.887, 7.699, 5.527], [0.089, 5.714, 12.777], [12.41, 7.822, 12.286], [8.008, 8.005, 9.812], [5.438, 8.021, 6.815], [10.844, 10.844, 11.305], [5.202, 13.496, 3.538], [4.258, 10.8, 1.638], [7.608, 4.809, 1.506], [6.047, 0.068, 13.253], [4.992, 7.417, 0.863], [12.498, 12.383, 10.205], [9.72, 1.848, 5.327], [0.887, 8.334, 7.026], [12.013, 8.387, 3.706], [11.025, 0.517, 9.018], [6.173, 6.356, 10.212], [7.978, 1.624, 3.564], [1.624, 6.569, 9.653], [1.362, 1.756, 2.575], [2.983, 0.782, 6.299]], "Si": [[4.504, 2.688, 6.362], [7.272, 7.197, 1.567], [10.714, 13.174, 5.494], [5.675, 5.918, 7.923], [11.443, 2.561, 3.862], [0.12, 8.332, 10.25], [7.964, 4.848, 9.689], [12.866, 1.246, 7.646]], "Te": [[6.464, 1.526, 7.446], [8.056, 2.613, 10.826], [1.067, 12.667, 2.463], [9.201, 1.786, 1.192], [1.587, 6.475, 2.166], [12.293, 3.668, 7.324], [13.254, 4.781, 10.224], [4.667, 3.62, 3.992], [3.967, 7.496, 3.251], [8.508, 8.391, 13.274], [10.657, 2.997, 11.651], [0.411, 1.056, 12.43], [10.871, 4.91, 3.027], [7.215, 8.581, 3.706], [7.285, 11.952, 9.895], [1.476, 10.396, 10.91], [4.293, 8.913, 9.003], [5.043, 11.85, 11.563], [11.725, 11.222, 0.237], [9.844, 11.481, 3.811], [9.039, 12.664, 11.87], [2.285, 10.473, 7.867], [0.594, 9.578, 4.713], [7.72, 4.609, 7.164], [9.846, 5.795, 12.465], [5.237, 4.818, 0.356], [1.734, 0.979, 8.623], [0.5, 9.619, 0.03], [2.834, 2.307, 12.296], [3.572, 4.495, 7.879], [1.001, 5.474, 4.668], [2.505, 6.473, 12.131], [5.948, 11.716, 5.336]]}}, "run_times": ["a learned potential's quench at 0.5 K/ps in LAMMPS, 4 melts to a run, 4 runs (400 atoms): 5,954 to 6,341 s each on 4 vCPUs (AMD EPYC).", "a learned potential's quench of 6 small cells in LAMMPS (79 atoms): 211 s on 4 vCPUs (AMD EPYC).", "r²SCAN-D3 relaxation, 6 runs (79 to 80 atoms): 232 to 678 s each on 16 vCPUs (Intel Xeon).", "r²SCAN-D3 single point, 6 runs (79 to 80 atoms): 11 to 27 s each on 16 vCPUs (AMD EPYC, Intel Xeon).", "HSE06 single point, 6 runs (79 to 80 atoms): 32 to 94 s each on 16 vCPUs (AMD EPYC, Intel Xeon)."]}